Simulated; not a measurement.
{"formula": "Be4B6O12Se", "space_group": "I-43m", "property": "effective masses", "method": {"name": "r²SCAN without spin–orbit coupling or phonons, as the bare bands' conductivity masses, averaged over each edge's carriers at 300 K", "program": "The DFT code and BoltzTraP2 26.3.1", "known_error": "We have no test on bands as narrow as its holes', whose masses depend strongly on the functional, and whose real carriers often hop as small polarons, while in our tests the electrons' masses of 12 semiconductors were 8% off HSE06's."}, "notes": ["The distance to the next band is the least at one k-point, among the states within 0.1 eV of the edge.", "Coordinates of k are in the reciprocal axes of the conventional cell.", "The remaining notes are on the crystal's structure and ground state.", "The gap in r²SCAN is typically 20 to 30% too narrow, by our tests."], "values": {"electron_mass_mₑ": 0.74, "electron_density_of_states_mass_mₑ": 0.67, "effective_density_of_conduction_states_at_300_K_per_cm3": 1.4e+19, "conduction_bottom_at": "Γ", "distance_to_the_next_conduction_band_eV": 0.66, "hole_mass_mₑ": 3.7, "hole_density_of_states_mass_mₑ": 21, "effective_density_of_valence_states_at_300_K_per_cm3": 2.5e+21, "valence_top_at": "near k = (0.27, 0.27, 0)", "distance_to_the_next_valence_band_eV": 0.0}, "structure": {"cell": {"a": 7.209}, "sites": [["Be", "8c", 0.1812, 0.1812, 0.1812], ["B", "12d", 0.25, 0.5, 0], ["O", "24g", 0.1381, 0.1381, 0.4001], ["Se", "2a", 0, 0, 0]], "relaxed_in": "r²SCAN", "starting_structure": "a guess, made by putting other elements into another crystal's structure, and relaxing or resizing it with learned potentials"}, "ground_state": {"method": "r²SCAN", "program": "dft", "energy_above_hull_meV_per_atom": 0, "magnetic_order": "none"}, "notes_on_the_results": {"notes": ["The valence band comes within 0.02 eV of its top at Γ too."]}, "run_times": {"this_property": ["r²SCAN single point with band energies, 2 runs (23 atoms, 4×4×4 k-mesh): 7 s (bands at 1 k-point) and 11 s (bands at 20 k-points) on 4 vCPUs (AMD EPYC).", "r²SCAN single point with band energies, 4 runs (23 atoms, 4×4×4 k-mesh): from 10 s (bands at 102 k-points) to 28 s (bands at 320 k-points) on 16 vCPUs (AMD EPYC), summing to 61 s.", "BoltzTraP2, band interpolation and Boltzmann transport (23 atoms, 6 bands, 337 irreducible k-points): 7 s on 4 vCPUs (Intel Xeon).", "Together these used 18 vCPU-minutes."]}}